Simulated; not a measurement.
{"formula": "Ti10CuSn7", "space_group": "P-31m", "property": "Bader charges", "method": {"name": "r²SCAN, with Bader's analysis of the density", "program": "our DFT code", "known_error": "In our tests on over 100 crystals, our DFT code's and VASP's mean charges of an element differed by 0.01 e in the median, and by about 0.3 e at most, in perchlorates, where our DFT code's match a calculation with all the electrons."}, "notes": ["Sites are numbered by element in the order of the structure's list, and are given only where an element's atoms differ by 0.05 e or more.", "A Bader charge is not an oxidation state: in a salt it's usually smaller, and in an alloy it also counts how the atoms share the space.", "Our own script averages the atoms' charges, and gives any maximum of the density on a bond between two like atoms of a non-metal or metalloid to those atoms.", "Electrons between the atoms, as in an electride, count as an atom's unless the density has a maximum there.", "The values leave out spin–orbit coupling."], "caution": "The crystal's structure or ground state is in some doubt; see the notes after the results.", "structure": {"cell": {"a": 8.256, "c": 5.593}, "sites": [["Ti", "2c", "1/3", "2/3", 0], ["Ti", "2d", "1/3", "2/3", 0.5], ["Ti", "6k", 0.2744, 0, 0.2385], ["Cu", "1a", 0, 0, 0], ["Sn", "1b", 0, 0, 0.5], ["Sn", "6k", 0.3855, 0, 0.7471]], "relaxed_in": "r²SCAN", "starting_structure": "a guess, made by putting other elements into another crystal's structure, and relaxing or resizing it with learned potentials"}, "values": {"mean_charges_e": {"Ti": 1.07, "Cu": -0.96, "Sn": -1.39}, "charges_of_unlike_sites_e": {"Ti1": 0.96, "Ti2": 0.97, "Ti3": 1.14, "Sn1": -0.99, "Sn2": -1.46}, "mean_basin_volumes_Å3": {"Ti": 12.4, "Cu": 17.2, "Sn": 27.0}}, "ground_state": {"method": "r²SCAN", "program": "our DFT code", "energy_above_hull_meV_per_atom": 0, "magnetic_order": "antiferromagnetic", "kind_of_order_is_decided_in_this_method": false}, "notes_on_the_results": {"notes": ["The remaining notes are on the crystal's structure and ground state.", "The magnetic order is undecided, since the lowest states are too close to rank with confidence. DFT often gives a metal weak moments that the real one lacks, so this one's may not be real.", "In its magnetic order, a distortion shifts atoms by up to 0.01 Å, which is averaged out in the structure that is given."]}, "run_times": {"this_property": ["Our DFT code, r²SCAN single point with Bader charges (36 atoms, 180 k-points, spin-polarised): 7.8 min on 16 vCPUs (AMD EPYC)."]}}